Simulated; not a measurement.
{"series": "Adsorption of SF6 on hydroxylated HfO₂", "what_changes": "its form and face", "about": "These values are gathered from the members' own records, and the series may have further members that aren't given here. A pair of members is compared in the methods that have both. The methods disagree on it if two put it in opposite orders, each by more than any stated margin, and it's otherwise too close to tell if one is within that margin. Signs are counted likewise. A percentage is null where the mean size is within the margin. Agreement between methods doesn't show that they're right.", "quantities": [{"quantity": "adsorption energy, in eV", "methods_and_checks": ["Plane-wave PAW DFT, with one adsorbate in a periodic slab's cell. A learned potential proposed the poses, r²SCAN+rVV10 relaxed the best, and the other functionals took its lowest structure, which they relaxed again on metals and left as it was elsewhere, so another form may be lower in them. Each value is for the lowest structure found in which the adsorbate stays whole, counted from the clean slab and the free adsorbate, and is negative for binding. A member that reacted in every start, or in effect in its lowest structure, is missing. Reactions weren't searched for and no barrier was calculated, so a member with no remark on a lower product may be only metastable too. Members can also differ in their cell, as each one's coverage shows, and unlike surfaces in their slab's thickness and in how fully they're ended."], "members": [{"member": "hydroxylated monoclinic HfO₂(-111), with 2.3 terminal OH and 2.3 bridging OH per nm²", "note": "0.8 per nm²; F bonded to the surface's Hf at 2.59 Å; its class is unchecked against measurements", "r²SCAN+rVV10": -0.45, "rev-vdW-DF2": -0.29, "RPBE-D3": -0.23, "HSE06-D3": -0.4, "ωB97M-V": -0.44}, {"member": "hydroxylated monoclinic HfO₂(001), with 7.6 bridging OH per nm²", "note": "0.9 per nm²; F partly bonded to the surface's Hf at 2.93 Å; its class is unchecked against measurements", "r²SCAN+rVV10": -0.37, "rev-vdW-DF2": -0.23, "RPBE-D3": -0.24, "HSE06-D3": -0.32, "ωB97M-V": -0.36}, {"member": "amorphous HfO₂ with 6.7 OH per nm²", "note": "0.8 per nm²; F partly bonded to the surface's Hf at 2.95 Å, reaching below the outermost atoms; its class is unchecked against measurements", "r²SCAN+rVV10": -0.48, "rev-vdW-DF2": -0.32, "RPBE-D3": -0.34, "HSE06-D3": -0.46, "ωB97M-V": -0.48}], "agreement": {"margin": 0.05, "all methods": {"on_each_member's_sign": {"agree": 3, "disagree": 0}, "on_each_pair's_order": {"agree": 1, "disagree": 0, "too_close_to_tell": 2}}, "rev-vdW-DF2 against r²SCAN+rVV10": {"on_each_member's_sign": {"agree": 3, "disagree": 0}, "on_each_pair's_order": {"agree": 2, "disagree": 0, "too_close_to_tell": 1}, "mean_difference": 0.153, "mean_absolute_difference_as_percent_of_the_mean_size": 35.4, "mean_absolute_difference_in_changes_between_members_as_percent_of_their_mean_size": 18.2}, "RPBE-D3 against r²SCAN+rVV10": {"on_each_member's_sign": {"agree": 3, "disagree": 0}, "on_each_pair's_order": {"agree": 1, "disagree": 0, "too_close_to_tell": 2}, "mean_difference": 0.163, "mean_absolute_difference_as_percent_of_the_mean_size": 37.7, "mean_absolute_difference_in_changes_between_members_as_percent_of_their_mean_size": 81.8}, "HSE06-D3 against r²SCAN+rVV10": {"on_each_member's_sign": {"agree": 3, "disagree": 0}, "on_each_pair's_order": {"agree": 2, "disagree": 0, "too_close_to_tell": 1}, "mean_difference": 0.04, "mean_absolute_difference_as_percent_of_the_mean_size": 9.2, "mean_absolute_difference_in_changes_between_members_as_percent_of_their_mean_size": 27.3}, "ωB97M-V against r²SCAN+rVV10": {"on_each_member's_sign": {"agree": 3, "disagree": 0}, "on_each_pair's_order": {"agree": 2, "disagree": 0, "too_close_to_tell": 1}, "mean_difference": 0.00667, "mean_absolute_difference_as_percent_of_the_mean_size": 1.5, "mean_absolute_difference_in_changes_between_members_as_percent_of_their_mean_size": 9.1}}}]}